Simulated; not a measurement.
{"material": "I-42m Cu₂HgSiTe₄(001) on P-3m1 BaMg₂P₂(10-11)", "family": "junctions of semiconductors and insulators", "design": {"substrate": "BaMg2P2", "film": "Cu2HgSiTe4", "fit": 1}, "method": "One abrupt interface between two stoichiometric slabs in vacuum, at 0 K, with the film strained to the substrate. Indices are on the axes of each space group's standard setting. Each crystal was relaxed beforehand in r²SCAN+rVV10 in VASP. The learned potential PET-MAD ranked its faces and endings, and with D3 chose the arrangement, and but for magnetic metals and some other magnets set the film's thinning and inner displacements and each slab's far face, which DFT holds as they are. r²SCAN+rVV10 in our DFT code (PAW, 480 eV, dipole correction) relaxed up to 6 Å on each side of the interface, and the same atoms of each slab alone, for up to three pairs of endings. The values are those of the pair with the highest work of separation less the cost of its two cuts, which is the potential's less what the bare slabs gain in DFT. Band edges are those of the unstrained bulk crystals in HSE06, plus any spin–orbit shift from r²SCAN in VASP, lined up by the atoms' potentials in each slab's middle, and followed to the interface along any field there.", "check_against_measurements": {"summary": "The valence offsets were compared with published measurements on 103 pairs, whatever face was measured, and the conduction offsets on 40, many of them derived from measured gaps. They were 0.91 and 0.93 eV off (root mean square). Half of the valence offsets were within 0.38 eV, but 19 missed by over 1 eV, and the worst by 3.9 eV. Sorted afterwards, those with a face that is said to be made neutral by a partly filled plane, or with a warning of a field, did no better than predicting no change, and those with a gap of over 6 eV were about 1.2 eV off. The work and the dipole are unchecked. About a fifth of the library was added after this comparison: most of its magnets, ordered alloys and semimetals, every crystal of over 24 atoms, and those with Pr, Nd or a noble gas.", "properties": {"valence offset": {"bar": "missed, with a mean error in a change of 0.92 eV, against a bar of 0.35 and 1.76 for predicting no change", "least_change_taken_as_resolved": "0.95 eV"}, "conduction offset": {"bar": "missed, with a mean error in a change of 0.70 eV, against a bar of 0.35 and 1.42 for predicting no change", "least_change_taken_as_resolved": "0.95 eV"}}}, "warnings": ["Spin–orbit coupling may close or invert Cu₂HgSiTe₄'s gap, which these edges don't allow for, so they may be out by a few tenths of an eV.", "Nothing tests how far the two crystals would react in time, or whether this interface could be grown. Other faces, endings or oxygen contents can give very different values."], "caution": "Some of these results are doubtful; see the notes after them.", "substrate": {"formula": "BaMg2P2", "space_group": "P-3m1", "lattice_lengths_A": [4.35, 4.35, 7.578], "face": "(10-11)", "cells_in_the_ending": 1, "outer_planes_before_relaxing": "Mg, BaP at 0.9 Å, P at 1.2 Å, Mg at 2.0 Å", "on_the_relaxed_bare_face": "each element's outermost atom lies at a depth of 0.0 Å for Mg, 0.4 Å for P and 0.5 Å for Ba", "hse06_gap_eV": 1.76, "r2scan_rvv10_gap_without_spin_orbit_coupling_eV": 1.44, "spin_orbit_coupling_included": true, "bare_ionisation_energy_eV": 4.0, "bare_electron_affinity_eV": 2.24}, "film": {"formula": "Cu2HgSiTe4", "space_group": "I-42m", "lattice_lengths_A": [6.121, 6.121, 11.793], "face": "(001)", "cells_in_the_ending": 1, "outer_planes_before_relaxing": "Cu, Te₂ at 1.4 Å, HgSi at 2.9 Å (the cut goes through a plane of Cu₂, and leaves it partly filled, with Cu)", "on_the_relaxed_bare_face": "each element's outermost atom lies at a depth of 0.0 Å for Cu, 0.1 Å for Te, 1.6 Å for Hg and 1.7 Å for Si", "note": "The lattice lengths are the unstrained crystal's, and the bare levels the strained film's.", "hse06_gap_eV": 0.69, "r2scan_rvv10_gap_without_spin_orbit_coupling_eV": 0.3, "spin_orbit_coupling_included": true, "bare_ionisation_energy_eV": 4.77, "bare_electron_affinity_eV": 4.07}, "fit": "4 cells of Cu₂HgSiTe₄(001) on 4 of BaMg₂P₂(10-11), with [1-10] along [1-210], in 147.3 Å² and 268 atoms; the film is strained by +0.5% and −2.2% in the plane and +1.2% along its normal", "values": {"valence_offset_eV": 0.21, "conduction_offset_eV": -0.85, "work_of_separation_J_per_m2": 0.77, "shortest_distance_across_A": 2.25, "interface_dipole_eV": 0.98, "alignment": "straddling (type I), with the lower conduction edge in Cu₂HgSiTe₄ and the higher valence edge in Cu₂HgSiTe₄"}, "standard_errors": {}, "definitions": {"valence_offset_eV": "The film's valence edge less the substrate's.", "conduction_offset_eV": "The film's conduction edge less the substrate's.", "work_of_separation_J_per_m2": "The energy to part the interface into two relaxed slabs, with the film still strained.", "shortest_distance_across_A": "The shortest distance between an atom of the substrate and one of the film.", "interface_dipole_eV": "How far joining raises the film's levels against the substrate's, from where a common vacuum level puts them."}, "search": ["the learned potential PET-MAD, with D3's dispersion, relaxed 32 placings, and has a work of separation of 0.81 J/m² for this one", "BaMg₂P₂ ends, before relaxing and in one cell of its face, in Mg, BaP at 0.9 Å, P at 1.2 Å, Mg at 2.0 Å", "Cu₂HgSiTe₄ ends, before relaxing and in one cell of its face, in Cu, Te₂ at 1.4 Å, HgSi at 2.9 Å (the cut goes through a plane of Cu₂, and leaves it partly filled, with Cu)"], "other_endings": [], "bonding": "shortest distance across 2.25 Å (Cu–P, the film's atom first); contacts within 1.17 times their covalent radii and 0.7 Å of both atoms' shortest: Cu–P 2.7 per nm² at 2.25–2.27 Å, Cu–Mg 2.7 per nm² at 2.78–2.88 Å, Te–Mg 2.7 per nm² at 2.91–3.20 Å, Te–Ba 2.7 per nm² at 3.48–3.61 Å", "structure": {"cell_A": [[-8.7, 0.0, 0.0], [0.0, -16.926, 0.0], [0.0, 0.0, 60.48]], "symbols": "Mg P Ba P Mg Mg P Ba P Mg Mg P Ba P Mg Mg P Ba P Mg Mg P Ba P Mg Mg P Ba P Mg Mg P Ba P Mg Mg P Ba P Mg Mg P Ba P Mg Mg P Ba P Mg Mg P Ba P Mg Mg P Ba P Mg Mg P Ba P Mg Mg P Ba P Mg Mg P Ba P Mg Mg P Ba P Mg Mg P Ba P Mg Mg P Ba P Mg Mg P Ba P Mg Mg P Ba P Mg Mg P Ba P Mg Mg P Ba P Mg Mg P Ba P Mg Mg P Ba P Mg Mg P Ba P Mg Mg P Ba P Mg Mg P Ba P Mg Mg P Ba P Mg Cu Te Te Hg Si Te Te Cu Cu Te Te Hg Si Te Te Cu Cu Te Te Hg Si Te Te Cu Cu Te Te Hg Si Te Te Cu Cu Te Te Hg Si Te Te Cu Cu Te Te Hg Si Te Te Cu Cu Te Te Hg Si Te Te Cu Cu Te Te Hg Si Te Te Cu Cu Te Te Hg Si Te Te Cu Cu Te Te Hg Si Te Te Cu Cu Te Te Hg Si Te Te Cu Cu Te Te Hg Si Te Te Cu Cu Te Te Hg Si Te Te Cu Cu Te Te Hg Si Te Te Cu Cu Te Te Hg Si Te Te Cu Cu Te Te Hg Si Te Te Cu", "substrate_atoms": 140, "positions_from_the_learned_potential_A": [[-6.52, -5.28, 7.52], [-4.35, -4.05, 7.92], [-6.52, -1.57, 8.02], [-6.52, -7.64, 8.37], [-4.35, -6.47, 9.19], [-4.35, -3.61, 10.5], [-6.53, -2.36, 11.26], [-6.53, -8.39, 11.51], [-4.35, -5.94, 11.72], [-6.52, -4.71, 12.47], [-6.52, -1.92, 13.89], [-4.35, -0.69, 14.68], [-4.35, -6.71, 14.86], [-6.52, -4.27, 15.05], [-4.35, -3.03, 15.84], [-4.35, -0.25, 17.26], [-4.35, -7.47, 18.05], [-6.52, -5.03, 18.24], [-4.35, -2.59, 18.43], [-6.52, -1.35, 19.21], [-4.35, -7.03, 20.64], [-6.52, -5.79, 21.42], [-4.35, -3.35, 21.61], [-6.52, -0.91, 21.8], [-6.52, -8.14, 22.59], [-6.52, -5.36, 24.01], [-4.34, -4.11, 24.73], [-6.53, -1.67, 24.97], [-6.52, -7.7, 25.19], [-4.36, -6.46, 25.94], [-4.38, -3.64, 27.29], [-6.54, -2.44, 28.08], [-6.47, -8.5, 28.53], [-4.37, -5.99, 28.45], [-6.5, -4.77, 29.05], [-2.17, -5.28, 7.52], [-8.7, -4.05, 7.92], [-2.17, -1.57, 8.02], [-2.17, -7.64, 8.37], [-8.7, -6.47, 9.19], [-8.7, -3.61, 10.5], [-2.18, -2.36, 11.26], [-2.18, -8.39, 11.51], [-0.0, -5.94, 11.72], [-2.17, -4.71, 12.47], [-2.17, -1.92, 13.89], [-8.7, -0.69, 14.68], [-0.0, -6.71, 14.86], [-2.17, -4.27, 15.05], [-8.7, -3.03, 15.84], [-0.0, -0.25, 17.26], [-8.7, -7.47, 18.05], [-2.17, -5.03, 18.24], [-0.0, -2.59, 18.43], [-2.17, -1.35, 19.21], [-0.0, -7.03, 20.64], [-2.17, -5.79, 21.42], [-0.0, -3.35, 21.61], [-2.17, -0.91, 21.8], [-2.17, -8.14, 22.59], [-2.17, -5.36, 24.01], [-0.02, -4.13, 24.79], [-2.18, -1.66, 24.99], [-2.18, -7.7, 25.2], [-8.7, -6.5, 25.92], [-8.69, -3.61, 27.33], [-2.21, -2.42, 28.18], [-2.14, -8.46, 28.48], [-0.03, -6.0, 28.48], [-2.23, -4.84, 29.15], [-4.35, -13.74, 7.52], [-2.17, -12.52, 7.92], [-4.35, -10.03, 8.02], [-4.35, -16.11, 8.37], [-2.17, -14.94, 9.19], [-2.17, -12.08, 10.5], [-4.35, -10.83, 11.26], [-4.35, -16.85, 11.51], [-2.18, -14.4, 11.72], [-4.35, -13.17, 12.47], [-4.35, -10.39, 13.89], [-2.17, -9.15, 14.68], [-2.17, -15.17, 14.86], [-4.35, -12.73, 15.05], [-2.17, -11.49, 15.84], [-2.17, -8.71, 17.26], [-2.17, -15.93, 18.05], [-4.35, -13.49, 18.24], [-2.17, -11.05, 18.43], [-4.35, -9.81, 19.21], [-2.17, -15.5, 20.64], [-4.35, -14.26, 21.42], [-2.17, -11.82, 21.61], [-4.35, -9.38, 21.8], [-4.35, -16.6, 22.59], [-4.35, -13.82, 24.01], [-2.18, -12.58, 24.72], [-4.34, -10.13, 24.98], [-4.35, -16.16, 25.19], [-2.16, -14.94, 25.93], [-2.11, -12.12, 27.25], [-4.31, -10.92, 28.14], [-4.42, -16.91, 28.48], [-2.11, -14.49, 28.42], [-4.23, -13.32, 29.08], [-8.7, -13.74, 7.52], [-6.52, -12.52, 7.92], [-8.7, -10.03, 8.02], [-8.7, -16.11, 8.37], [-6.52, -14.94, 9.19], [-6.52, -12.08, 10.5], [-0.0, -10.83, 11.26], [-0.0, -16.85, 11.51], [-6.53, -14.4, 11.72], [-8.7, -13.17, 12.47], [-0.0, -10.39, 13.89], [-6.52, -9.15, 14.68], [-6.52, -15.17, 14.86], [-0.0, -12.73, 15.05], [-6.52, -11.49, 15.84], [-6.52, -8.71, 17.26], [-6.52, -15.93, 18.05], [-0.0, -13.49, 18.24], [-6.52, -11.05, 18.43], [-8.7, -9.81, 19.21], [-6.52, -15.5, 20.64], [-8.7, -14.26, 21.42], [-6.52, -11.82, 21.61], [-0.0, -9.38, 21.8], [-8.7, -16.6, 22.59], [-0.0, -13.82, 24.01], [-6.51, -12.59, 24.78], [-8.7, -10.13, 24.96], [-8.69, -16.17, 25.19], [-6.53, -14.95, 25.93], [-6.56, -12.06, 27.33], [-0.0, -10.85, 28.06], [-0.01, -0.03, 28.55], [-6.49, -14.4, 28.5], [-0.07, -13.15, 29.15], [-7.63, -2.19, 52.96], [-0.87, -6.65, 52.93], [-1.34, -1.94, 52.92], [-1.09, -4.3, 51.36], [-5.45, -4.29, 51.24], [-3.43, -4.31, 49.68], [-7.45, -4.29, 49.67], [-3.28, -2.19, 48.26], [-3.28, -6.41, 48.28], [-1.09, -2.35, 46.94], [-1.11, -6.24, 46.94], [-5.44, -4.29, 45.28], [-1.1, -4.3, 45.31], [-7.81, -4.29, 43.72], [-3.07, -4.31, 43.71], [-7.63, -2.19, 42.29], [-7.63, -6.41, 42.32], [-1.09, -6.58, 40.97], [-1.11, -2.01, 40.97], [-1.09, -4.29, 39.32], [-5.45, -4.3, 39.35], [-3.46, -4.29, 37.76], [-7.42, -4.31, 37.74], [-3.28, -2.19, 36.33], [-3.28, -6.41, 36.35], [-1.09, -2.33, 35.02], [-1.1, -6.28, 35.0], [-5.56, -4.31, 33.31], [-1.07, -4.29, 33.43], [-7.88, -3.95, 31.77], [-3.04, -4.45, 31.88], [-8.16, -6.27, 30.64], [-7.63, -10.66, 52.96], [-0.87, -15.11, 52.93], [-1.34, -10.4, 52.92], [-1.09, -12.76, 51.36], [-5.45, -12.75, 51.24], [-3.43, -12.77, 49.68], [-7.45, -12.76, 49.67], [-3.28, -10.65, 48.26], [-3.28, -14.87, 48.28], [-1.09, -10.81, 46.94], [-1.11, -14.7, 46.94], [-5.44, -12.76, 45.28], [-1.1, -12.76, 45.31], [-7.81, -12.76, 43.72], [-3.07, -12.77, 43.71], [-7.63, -10.65, 42.29], [-7.63, -14.87, 42.32], [-1.09, -15.04, 40.97], [-1.11, -10.47, 40.97], [-1.09, -12.76, 39.32], [-5.45, -12.76, 39.35], [-3.46, -12.76, 37.76], [-7.42, -12.77, 37.74], [-3.28, -10.65, 36.33], [-3.28, -14.87, 36.35], [-1.12, -10.81, 35.0], [-1.11, -14.72, 35.0], [-5.45, -12.77, 33.43], [-1.13, -12.77, 33.39], [-7.85, -12.55, 31.84], [-3.16, -12.81, 31.84], [-7.01, -14.72, 30.65], [-3.28, -14.89, 52.96], [-5.22, -2.42, 52.93], [-5.69, -14.63, 52.92], [-5.44, -0.06, 51.36], [-1.1, -0.06, 51.24], [-7.78, -0.08, 49.68], [-3.1, -0.06, 49.67], [-7.63, -14.88, 48.26], [-7.63, -2.18, 48.28], [-5.44, -15.04, 46.94], [-5.46, -2.01, 46.94], [-1.09, -0.06, 45.28], [-5.45, -0.06, 45.31], [-3.46, -0.06, 43.72], [-7.42, -0.08, 43.71], [-3.28, -14.88, 42.29], [-3.28, -2.18, 42.32], [-5.44, -2.35, 40.97], [-5.46, -14.7, 40.97], [-5.44, -0.06, 39.32], [-1.1, -0.06, 39.35], [-7.81, -0.06, 37.76], [-3.07, -0.08, 37.74], [-7.63, -14.88, 36.33], [-7.63, -2.18, 36.35], [-5.43, -15.1, 35.0], [-5.44, -2.04, 35.01], [-0.92, -0.06, 33.32], [-5.29, -0.13, 33.37], [-3.32, -0.15, 31.76], [-7.24, -0.06, 31.77], [-2.74, -2.34, 30.37], [-3.28, -6.43, 52.96], [-5.22, -10.88, 52.93], [-5.69, -6.17, 52.92], [-5.44, -8.53, 51.36], [-1.1, -8.52, 51.24], [-7.78, -8.54, 49.68], [-3.1, -8.53, 49.67], [-7.63, -6.42, 48.26], [-7.63, -10.64, 48.28], [-5.44, -6.58, 46.94], [-5.46, -10.47, 46.94], [-1.09, -8.52, 45.28], [-5.45, -8.53, 45.31], [-3.46, -8.52, 43.72], [-7.42, -8.54, 43.71], [-3.28, -6.42, 42.29], [-3.28, -10.64, 42.32], [-5.44, -10.81, 40.97], [-5.46, -6.24, 40.97], [-5.44, -8.52, 39.32], [-1.1, -8.53, 39.35], [-7.81, -8.52, 37.76], [-3.07, -8.54, 37.74], [-7.63, -6.42, 36.33], [-7.63, -10.64, 36.35], [-5.45, -6.56, 34.99], [-5.48, -10.43, 35.01], [-1.38, -8.55, 33.31], [-5.6, -8.5, 33.37], [-3.69, -8.55, 31.7], [-7.61, -8.49, 31.81], [-3.86, -10.79, 30.34]], "relaxed_positions_A": [[-6.52, -5.28, 7.52], [-4.35, -4.05, 7.92], [-6.52, -1.57, 8.02], [-6.52, -7.64, 8.37], [-4.35, -6.47, 9.19], [-4.35, -3.61, 10.5], [-6.53, -2.36, 11.26], [-6.53, -8.39, 11.51], [-4.35, -5.94, 11.72], [-6.52, -4.71, 12.47], [-6.52, -1.92, 13.89], [-4.35, -0.69, 14.68], [-4.35, -6.71, 14.86], [-6.52, -4.27, 15.05], [-4.35, -3.03, 15.84], [-4.35, -0.25, 17.26], [-4.35, -7.47, 18.05], [-6.52, -5.03, 18.24], [-4.35, -2.59, 18.43], [-6.52, -1.35, 19.21], [-4.35, -7.03, 20.64], [-6.52, -5.79, 21.42], [-4.35, -3.35, 21.61], [-6.52, -0.91, 21.8], [-6.52, -8.14, 22.59], [-6.52, -5.36, 24.01], [-4.34, -4.1, 24.74], [-6.53, -1.67, 24.97], [-6.52, -7.71, 25.2], [-4.35, -6.45, 25.94], [-4.38, -3.63, 27.28], [-6.53, -2.42, 28.1], [-6.46, -8.49, 28.51], [-4.36, -5.98, 28.47], [-6.48, -4.74, 29.05], [-2.17, -5.28, 7.52], [-8.7, -4.05, 7.92], [-2.17, -1.57, 8.02], [-2.17, -7.64, 8.37], [-8.7, -6.47, 9.19], [-8.7, -3.61, 10.5], [-2.18, -2.36, 11.26], [-2.18, -8.39, 11.51], [-0.0, -5.94, 11.72], [-2.17, -4.71, 12.47], [-2.17, -1.92, 13.89], [-8.7, -0.69, 14.68], [0.0, -6.71, 14.86], [-2.17, -4.27, 15.05], [-8.7, -3.03, 15.84], [0.0, -0.25, 17.26], [-8.7, -7.47, 18.05], [-2.17, -5.03, 18.24], [0.0, -2.59, 18.43], [-2.17, -1.35, 19.21], [0.0, -7.03, 20.64], [-2.17, -5.79, 21.42], [0.0, -3.35, 21.61], [-2.17, -0.91, 21.8], [-2.17, -8.14, 22.59], [-2.17, -5.36, 24.01], [-0.02, -4.13, 24.8], [-2.18, -1.66, 24.99], [-2.18, -7.71, 25.21], [-8.69, -6.5, 25.92], [-8.69, -3.6, 27.34], [-2.21, -2.39, 28.2], [-2.13, -8.45, 28.48], [-0.02, -6.01, 28.51], [-2.22, -4.81, 29.12], [-4.35, -13.74, 7.52], [-2.17, -12.52, 7.92], [-4.35, -10.03, 8.02], [-4.35, -16.11, 8.37], [-2.17, -14.94, 9.19], [-2.17, -12.08, 10.5], [-4.35, -10.83, 11.26], [-4.35, -16.85, 11.51], [-2.18, -14.4, 11.72], [-4.35, -13.17, 12.47], [-4.35, -10.39, 13.89], [-2.17, -9.15, 14.68], [-2.17, -15.17, 14.86], [-4.35, -12.73, 15.05], [-2.17, -11.49, 15.84], [-2.17, -8.71, 17.26], [-2.17, -15.93, 18.05], [-4.35, -13.49, 18.24], [-2.17, -11.05, 18.43], [-4.35, -9.81, 19.21], [-2.17, -15.5, 20.64], [-4.35, -14.26, 21.42], [-2.17, -11.82, 21.61], [-4.35, -9.38, 21.8], [-4.35, -16.6, 22.59], [-4.35, -13.82, 24.01], [-2.18, -12.58, 24.73], [-4.34, -10.12, 24.98], [-4.35, -16.17, 25.2], [-2.17, -14.93, 25.93], [-2.11, -12.11, 27.26], [-4.31, -10.91, 28.17], [-4.43, -16.91, 28.47], [-2.12, -14.48, 28.44], [-4.25, -13.3, 29.05], [-8.7, -13.74, 7.52], [-6.52, -12.52, 7.92], [-8.7, -10.03, 8.02], [-8.7, -16.11, 8.37], [-6.52, -14.94, 9.19], [-6.52, -12.08, 10.5], [-0.0, -10.83, 11.26], [-0.0, -16.85, 11.51], [-6.53, -14.4, 11.72], [-8.7, -13.17, 12.47], [0.0, -10.39, 13.89], [-6.52, -9.15, 14.68], [-6.52, -15.17, 14.86], [0.0, -12.73, 15.05], [-6.52, -11.49, 15.84], [-6.52, -8.71, 17.26], [-6.52, -15.93, 18.05], [0.0, -13.49, 18.24], [-6.52, -11.05, 18.43], [-8.7, -9.81, 19.21], [-6.52, -15.5, 20.64], [-8.7, -14.26, 21.42], [-6.52, -11.82, 21.61], [0.0, -9.38, 21.8], [-8.7, -16.6, 22.59], [0.0, -13.82, 24.01], [-6.51, -12.59, 24.79], [-8.69, -10.12, 24.96], [-8.69, -16.18, 25.21], [-6.53, -14.94, 25.93], [-6.56, -12.06, 27.34], [-0.01, -10.83, 28.07], [-0.03, 0.0, 28.52], [-6.51, -14.4, 28.53], [-0.07, -13.14, 29.14], [-7.64, -2.19, 52.97], [-0.88, -6.64, 52.94], [-1.35, -1.93, 52.93], [-1.1, -4.29, 51.37], [-5.46, -4.28, 51.25], [-3.44, -4.3, 49.7], [-7.47, -4.29, 49.69], [-3.29, -2.18, 48.27], [-3.29, -6.4, 48.3], [-1.11, -2.34, 46.95], [-1.12, -6.23, 46.95], [-5.45, -4.28, 45.3], [-1.11, -4.29, 45.33], [-7.82, -4.28, 43.73], [-3.08, -4.3, 43.72], [-7.64, -2.18, 42.31], [-7.64, -6.4, 42.33], [-1.11, -6.57, 40.99], [-1.12, -2.0, 40.99], [-1.1, -4.28, 39.33], [-5.46, -4.29, 39.36], [-3.47, -4.28, 37.77], [-7.43, -4.3, 37.76], [-3.29, -2.18, 36.34], [-3.29, -6.4, 36.37], [-1.1, -2.31, 35.05], [-1.11, -6.28, 35.03], [-5.54, -4.3, 33.32], [-1.09, -4.29, 33.47], [-7.88, -3.97, 31.82], [-3.04, -4.46, 31.89], [-8.15, -6.26, 30.67], [-7.64, -10.65, 52.97], [-0.88, -15.1, 52.94], [-1.35, -10.39, 52.93], [-1.1, -12.75, 51.37], [-5.46, -12.75, 51.25], [-3.44, -12.76, 49.7], [-7.47, -12.75, 49.69], [-3.29, -10.64, 48.27], [-3.29, -14.87, 48.3], [-1.11, -10.8, 46.95], [-1.12, -14.7, 46.95], [-5.45, -12.75, 45.3], [-1.11, -12.75, 45.33], [-7.82, -12.75, 43.73], [-3.08, -12.76, 43.72], [-7.64, -10.64, 42.31], [-7.64, -14.87, 42.33], [-1.11, -15.03, 40.99], [-1.12, -10.47, 40.99], [-1.1, -12.75, 39.33], [-5.46, -12.75, 39.36], [-3.47, -12.75, 37.77], [-7.43, -12.76, 37.76], [-3.29, -10.64, 36.34], [-3.29, -14.87, 36.37], [-1.13, -10.79, 35.03], [-1.12, -14.73, 35.02], [-5.44, -12.77, 33.42], [-1.14, -12.75, 33.42], [-7.86, -12.54, 31.87], [-3.13, -12.82, 31.84], [-7.02, -14.7, 30.69], [-3.29, -14.88, 52.97], [-5.23, -2.41, 52.94], [-5.7, -14.62, 52.93], [-5.45, -0.06, 51.37], [-1.11, -0.05, 51.25], [-7.79, -0.07, 49.7], [-3.12, -0.05, 49.69], [-7.64, -14.87, 48.27], [-7.64, -2.17, 48.3], [-5.46, -15.03, 46.95], [-5.47, -2.0, 46.95], [-1.1, -0.05, 45.3], [-5.46, -0.06, 45.33], [-3.47, -0.05, 43.73], [-7.43, -0.07, 43.72], [-3.29, -14.87, 42.31], [-3.29, -2.17, 42.33], [-5.46, -2.34, 40.99], [-5.47, -14.7, 40.99], [-5.45, -0.05, 39.33], [-1.11, -0.06, 39.36], [-7.82, -0.05, 37.77], [-3.08, -0.07, 37.76], [-7.64, -14.87, 36.34], [-7.64, -2.17, 36.37], [-5.44, -15.07, 35.02], [-5.45, -2.04, 35.03], [-0.91, -0.06, 33.31], [-5.29, -0.11, 33.4], [-3.32, -0.13, 31.77], [-7.23, -0.07, 31.78], [-2.73, -2.32, 30.42], [-3.29, -6.42, 52.97], [-5.23, -10.87, 52.94], [-5.7, -6.16, 52.93], [-5.45, -8.52, 51.37], [-1.11, -8.51, 51.25], [-7.79, -8.53, 49.7], [-3.12, -8.52, 49.69], [-7.64, -6.41, 48.27], [-7.64, -10.64, 48.3], [-5.46, -6.57, 46.95], [-5.47, -10.47, 46.95], [-1.1, -8.52, 45.3], [-5.46, -8.52, 45.33], [-3.47, -8.52, 43.73], [-7.43, -8.53, 43.72], [-3.29, -6.41, 42.31], [-3.29, -10.64, 42.33], [-5.46, -10.8, 40.99], [-5.47, -6.23, 40.99], [-5.45, -8.52, 39.33], [-1.11, -8.52, 39.36], [-7.82, -8.52, 37.77], [-3.08, -8.53, 37.76], [-7.64, -6.41, 36.34], [-7.64, -10.64, 36.37], [-5.46, -6.55, 35.02], [-5.49, -10.45, 35.03], [-1.38, -8.55, 33.31], [-5.61, -8.5, 33.39], [-3.7, -8.54, 31.72], [-7.61, -8.49, 31.82], [-3.87, -10.78, 30.39]], "largest_force_eV_per_A": 0.05}, "notes_on_the_results": {"known_limit": "Our DFT code often warns that a k-mesh, which is shifted off Γ, lacks the crystal's symmetry. For 107 bulk crystals with that warning, the HSE06 gaps were within 0.1 eV of VASP's. Its effect on the slabs is untested. ", "warnings": ["Cu₂HgSiTe₄'s bare levels, and so the dipole, are those of its partly filled plane, and may be far from a real surface's. So may the line-up, where the crystals hardly bond.", "Alone, the slab of Cu₂HgSiTe₄ has rearranged, moving an atom of Cu by 1.3 Å. Its bare levels are that slab's, and the work is measured against it."]}, "run_times": ["structure search with the learned potential PET-MAD and D3 (268 atoms): 479 s on 16 vCPUs (AMD EPYC).", "r²SCAN+rVV10 potentials and edges of a bulk crystal in our DFT code, 2 runs (5 to 8 atoms): 4 to 10 s each on 16 vCPUs (AMD EPYC).", "HSE06 band edges of a bulk crystal in our DFT code, 2 runs (5 to 8 atoms): 8 to 24 s each on 16 vCPUs (AMD EPYC).", "r²SCAN+rVV10 relaxation of a slab in our DFT code, 3 runs (128 to 268 atoms): 77 to 1,086 s each on 16 vCPUs (AMD EPYC).", "r²SCAN+rVV10 single point of a slab in our DFT code (268 atoms): 882 s on 60 vCPUs (AMD EPYC).", "r²SCAN+rVV10 single point of a slab in our DFT code, 2 runs (128 to 140 atoms): 149 to 339 s each on 16 vCPUs (AMD EPYC)."]}